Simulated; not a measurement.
{"series": "Thermal ALD from Ir(C2H4)2(acac) and H2", "what_changes": "the film or its face", "about": "These values are gathered from the members' own records, and the series may have further members that aren't given here. A pair of members is compared in the methods that have both. The methods disagree on it if two put it in opposite orders, each by more than any stated margin, and it's otherwise too close to tell if one is within that margin. Signs are counted likewise. A percentage is null where the mean size is within the margin. Agreement between methods doesn't show that they're right.", "quantities": [{"quantity": "the lowest temperature at which the film grows, limited or not, in K", "methods_and_checks": ["Our own mean-field simulations of thermal ALD on one face of the film, every 25 °C from 50 to 650 °C, with rate constants from plane-wave DFT: rev-vdW-DF2's structures and vibrations, and each functional's single points. Doses are 10 Pa of the precursor for 2 s and 100 Pa of each co-reactant for 10 s. optB88-vdW is close kin to rev-vdW-DF2, and RPBE has no dispersion, which can give a molecule a false barrier to landing. The model has only the film's own surface and buries free carbon only where a quantity says so, so it can miss the decomposition that ends a real window. It assumes that by-products never return, so that an uphill cycle can run, that a dose of Si or B limits itself, and that just one layer of a compound film can react in a cycle, and mixes freely. It also assumes that H and a co-reactant's own species don't crowd the precursor's, though in DFT's layers they do. Many windows rest on that, so a note gives rev-vdW-DF2's value with shared crowding where it differs. Each cycle has its own list of steps, whose choice can change a carbon-bearing precursor's growth hundreds of times, and decide whether there is any. A full layer can jam, since a step's products need their whole size in it, which can give a false lack of growth. Growth can be very sensitive to those sizes: making one residue 7% smaller cut one cycle's a hundredfold, and giving fragments that differ only in H their own sizes, in place of one, moved some onsets by over 200 K, in several functionals alike. Growth counts as the film's where it's near its composition, the precursor doesn't go on depositing with its residues, and no one foreign solid stays favoured, with over one atom a nm² of its foreign elements on the face, through all the doses (in unlimited growth, the precursor's) of the last cycle, or of most of the last ones where they swing. One usually is after some dose, so a real film may be impure. Growth doesn't count as self-limited where a longer dose of the precursor, or of a co-reactant with Al or Zn, was found to raise the deposit steeply, to several layers. All four functionals put every checked deposition from a halide, a carbonyl or RuO4 too far uphill, by about half of its enthalpy's mean size, so a lack of growth, or etching, may be false even where they agree. This model missed our pass mark against published processes (70% of each outcome right, and temperatures within 50 K, better than guessing their median and 75% in order). So did an earlier version, whose cases guided its changes. It ran at its own doses, on flat faces, and is fitted to no case, but wasn't built blind to any. Growth counted, self-limited or not, at any temperature that the paper tried, unless one foreign solid stayed favoured. The figures are rev-vdW-DF2's. Its new cases are too few for a pass. Of 6 processes that grew the metal, it grew it in 3, but all of those are just old cases with one more dose. In 6 that grew an oxide or a nitride, it grew no metal, but nothing else either. For 7 precursors, its temperatures of decomposition were a mean 219 K from the published ones (42% of the absolute temperature; +162 K with its sign), or 120 K (23%; +40 K) if their carbon can become graphite, against 85 K for guessing their median. Many of the published ones are only upper bounds, and one is disputed. On the old cases, which are no test of the changes, it grew the metal in 19 of the 24 that did (RPBE in 4, and rev-vdW-DF2 in 2 if every adsorbate crowds every other), and wrongly in 3 of the 11 that didn't. It was off by 78 K (16%; +58 K) in 18 lowest reported temperatures of growth, against 47 K for guessing, and by 267 K (50%; +255 K) in 8 of decomposition, or 126 K (24%; +37 K) with graphite, against 86 K. Temperatures outside 50 to 650 °C count as those ends, and without graphite 9 of the 15 precursors didn't decompose below 650 °C. Most of the processes that grew the metal burn the ligands of Ru, Rh or Ir, and none confirms the model's growth from a chloride, or of a silicide or an aluminide. The model also missed our pass mark on published processes for Co, Cu, Ni, Pt, W and four nitrides, with no silicide or aluminide among them. They were listed beforehand, but the model was then changed after runs on closely related cycles, and a few weren't calculated. In rev-vdW-DF2 it grew the metal in 13 of 15 that did (7 if every adsorbate crowds every other, and 4 in RPBE), though two of those were only a Cu precursor's own decomposition. The count stayed at 13 until more of nitrogen's steps were added, which made it 14, but that came after these results had been seen, so the gain is no test. It grew the metal in just 2 of 12 more that had been set aside as poorer tests. It grew a conducting nitride in 2 of 10 that did, and only from 450 °C. Of 28 that gave an oxide, another nitride or nothing, it wrongly grew the conductor in 11 (4 with that crowding), and nothing in 14. With O₂ or O₃ as the only co-reactant, all 12 processes of Co, Cu, Ni and W really gave oxides, but it gave the metal in 7. It was off by a mean 122 K (23% of the absolute temperature; +89 K with its sign) in 11 lowest reported temperatures of growth, most of all on the nitrides, against 79 K for guessing their median. In 11 temperatures of decomposition, many only bounds and none on Cu or Ni, it was off by 264 K (51%; +264 K), or 135 K (26%; +84 K) with graphite, against 66 K. Those figures count as 650 °C the 2 that didn't grow below that, and the 7 that didn't decompose (1 with graphite)."], "members": [{"member": "Ir(100)", "note": "None up to 923 K in RPBE. With shared crowding, 598 K. At 300 °C rev-vdW-DF2 favours solid C after Ir(C2H4)2(acac), by 1.10 eV an atom. The model keeps such atoms on top, for another dose to remove, so a real film may be less pure, or that solid. Its outcome depends on steps whose tops weren't found. As the precursor lands, a ligand already lets go of much of its hold on the metal, so its binding includes that, and its first barriers aren't those of the whole molecule. Whether a search finds such a form is partly chance, and can make similar precursors' binding differ by over 2 eV. The precursor's carbon has no sink in the model's main runs, so any that stays shuts the face, and limits the growth by assumption. A lack of deposition by the precursor alone, or a window's upper end, is therefore no sign that it's stable. In the other limit, if its carbon can also become graphite with no barrier, which may be too easy, the precursor alone first goes on depositing at 175 °C in rev-vdW-DF2. Only bare C atoms and chains become graphite, so any other fragments can jam the face, and delay that by over 100 K.", "rev-vdW-DF2": 448.0, "r²SCAN+rVV10": 473.0, "optB88-vdW": 473.0}, {"member": "Ir(111)", "note": "None up to 923 K in rev-vdW-DF2, optB88-vdW and RPBE. The cycles already deposit from 423 K in rev-vdW-DF2 (solid C) and 423 K in optB88-vdW (solid C), and only the favouring of that solid keeps this from counting. How much of it would form wasn't calculated. The precursor's carbon has no sink in the model's main runs, so any that stays shuts the face, and limits the growth by assumption. A lack of deposition by the precursor alone, or a window's upper end, is therefore no sign that it's stable. In the other limit, if its carbon can also become graphite with no barrier, which may be too easy, the precursor alone first goes on depositing at 150 °C in rev-vdW-DF2. Only bare C atoms and chains become graphite, so any other fragments can jam the face, and delay that by over 100 K.", "r²SCAN+rVV10": 448.0}, {"member": "Ir(211)", "note": "With shared crowding, 498 K. The cycles already deposit from 423 K in rev-vdW-DF2 (solid C), 448 K in r²SCAN+rVV10 (solid C) and 448 K in optB88-vdW (solid C), and only the favouring of that solid keeps this from counting. How much of it would form wasn't calculated. At 300 °C rev-vdW-DF2 favours solid C after Ir(C2H4)2(acac), by 1.07 eV an atom. The model keeps such atoms on top, for another dose to remove, so a real film may be less pure, or that solid. In the model all sites are alike, and each fragment and top has the best place that was found, so on this face every site can act as the step's edge, and the terraces have no paths of their own. The precursor's carbon has no sink in the model's main runs, so any that stays shuts the face, and limits the growth by assumption. A lack of deposition by the precursor alone, or a window's upper end, is therefore no sign that it's stable. In the other limit, if its carbon can also become graphite with no barrier, which may be too easy, the precursor alone first goes on depositing at 200 °C in rev-vdW-DF2. Only bare C atoms and chains become graphite, so any other fragments can jam the face, and delay that by over 100 K.", "rev-vdW-DF2": 473.0, "r²SCAN+rVV10": 473.0, "optB88-vdW": 473.0, "RPBE": 548.0}], "agreement": {"margin": 25.0, "all methods but RPBE": {"on_each_member's_sign": {"agree": 2, "disagree": 0}, "on_each_pair's_order": {"agree": 0, "disagree": 0, "too_close_to_tell": 1}}, "all methods": {"on_each_member's_sign": {"agree": 2, "disagree": 0}, "on_each_pair's_order": {"agree": 0, "disagree": 0, "too_close_to_tell": 1}}, "rev-vdW-DF2 against r²SCAN+rVV10": {"on_each_member's_sign": {"agree": 2, "disagree": 0}, "on_each_pair's_order": {"agree": 0, "disagree": 0, "too_close_to_tell": 1}, "mean_difference": -12.5, "mean_absolute_difference_as_percent_of_the_mean_size": 2.6, "mean_absolute_difference_in_changes_between_members_as_percent_of_their_mean_size": null}, "optB88-vdW against r²SCAN+rVV10": {"on_each_member's_sign": {"agree": 2, "disagree": 0}, "on_each_pair's_order": {"agree": 0, "disagree": 0, "too_close_to_tell": 1}, "mean_difference": 0.0, "mean_absolute_difference_as_percent_of_the_mean_size": 0.0, "mean_absolute_difference_in_changes_between_members_as_percent_of_their_mean_size": null}}}, {"quantity": "the lowest temperature at which one dose of the precursor by itself leaves a C atom a nm² in broken ligands, in K", "methods_and_checks": ["Our own mean-field simulations of thermal ALD on one face of the film, every 25 °C from 50 to 650 °C, with rate constants from plane-wave DFT: rev-vdW-DF2's structures and vibrations, and each functional's single points. Doses are 10 Pa of the precursor for 2 s and 100 Pa of each co-reactant for 10 s. optB88-vdW is close kin to rev-vdW-DF2, and RPBE has no dispersion, which can give a molecule a false barrier to landing. The model has only the film's own surface and buries free carbon only where a quantity says so, so it can miss the decomposition that ends a real window. It assumes that by-products never return, so that an uphill cycle can run, that a dose of Si or B limits itself, and that just one layer of a compound film can react in a cycle, and mixes freely. It also assumes that H and a co-reactant's own species don't crowd the precursor's, though in DFT's layers they do. Many windows rest on that, so a note gives rev-vdW-DF2's value with shared crowding where it differs. Each cycle has its own list of steps, whose choice can change a carbon-bearing precursor's growth hundreds of times, and decide whether there is any. A full layer can jam, since a step's products need their whole size in it, which can give a false lack of growth. Growth can be very sensitive to those sizes: making one residue 7% smaller cut one cycle's a hundredfold, and giving fragments that differ only in H their own sizes, in place of one, moved some onsets by over 200 K, in several functionals alike. Growth counts as the film's where it's near its composition, the precursor doesn't go on depositing with its residues, and no one foreign solid stays favoured, with over one atom a nm² of its foreign elements on the face, through all the doses (in unlimited growth, the precursor's) of the last cycle, or of most of the last ones where they swing. One usually is after some dose, so a real film may be impure. Growth doesn't count as self-limited where a longer dose of the precursor, or of a co-reactant with Al or Zn, was found to raise the deposit steeply, to several layers. All four functionals put every checked deposition from a halide, a carbonyl or RuO4 too far uphill, by about half of its enthalpy's mean size, so a lack of growth, or etching, may be false even where they agree. This model missed our pass mark against published processes (70% of each outcome right, and temperatures within 50 K, better than guessing their median and 75% in order). So did an earlier version, whose cases guided its changes. It ran at its own doses, on flat faces, and is fitted to no case, but wasn't built blind to any. Growth counted, self-limited or not, at any temperature that the paper tried, unless one foreign solid stayed favoured. The figures are rev-vdW-DF2's. Its new cases are too few for a pass. Of 6 processes that grew the metal, it grew it in 3, but all of those are just old cases with one more dose. In 6 that grew an oxide or a nitride, it grew no metal, but nothing else either. For 7 precursors, its temperatures of decomposition were a mean 219 K from the published ones (42% of the absolute temperature; +162 K with its sign), or 120 K (23%; +40 K) if their carbon can become graphite, against 85 K for guessing their median. Many of the published ones are only upper bounds, and one is disputed. On the old cases, which are no test of the changes, it grew the metal in 19 of the 24 that did (RPBE in 4, and rev-vdW-DF2 in 2 if every adsorbate crowds every other), and wrongly in 3 of the 11 that didn't. It was off by 78 K (16%; +58 K) in 18 lowest reported temperatures of growth, against 47 K for guessing, and by 267 K (50%; +255 K) in 8 of decomposition, or 126 K (24%; +37 K) with graphite, against 86 K. Temperatures outside 50 to 650 °C count as those ends, and without graphite 9 of the 15 precursors didn't decompose below 650 °C. Most of the processes that grew the metal burn the ligands of Ru, Rh or Ir, and none confirms the model's growth from a chloride, or of a silicide or an aluminide. The model also missed our pass mark on published processes for Co, Cu, Ni, Pt, W and four nitrides, with no silicide or aluminide among them. They were listed beforehand, but the model was then changed after runs on closely related cycles, and a few weren't calculated. In rev-vdW-DF2 it grew the metal in 13 of 15 that did (7 if every adsorbate crowds every other, and 4 in RPBE), though two of those were only a Cu precursor's own decomposition. The count stayed at 13 until more of nitrogen's steps were added, which made it 14, but that came after these results had been seen, so the gain is no test. It grew the metal in just 2 of 12 more that had been set aside as poorer tests. It grew a conducting nitride in 2 of 10 that did, and only from 450 °C. Of 28 that gave an oxide, another nitride or nothing, it wrongly grew the conductor in 11 (4 with that crowding), and nothing in 14. With O₂ or O₃ as the only co-reactant, all 12 processes of Co, Cu, Ni and W really gave oxides, but it gave the metal in 7. It was off by a mean 122 K (23% of the absolute temperature; +89 K with its sign) in 11 lowest reported temperatures of growth, most of all on the nitrides, against 79 K for guessing their median. In 11 temperatures of decomposition, many only bounds and none on Cu or Ni, it was off by 264 K (51%; +264 K), or 135 K (26%; +84 K) with graphite, against 66 K. Those figures count as 650 °C the 2 that didn't grow below that, and the 7 that didn't decompose (1 with graphite)."], "members": [{"member": "Ir(100)", "note": "Perhaps lower in rev-vdW-DF2, r²SCAN+rVV10, optB88-vdW and RPBE. Its outcome depends on steps whose tops weren't found. As the precursor lands, a ligand already lets go of much of its hold on the metal, so its binding includes that, and its first barriers aren't those of the whole molecule. Whether a search finds such a form is partly chance, and can make similar precursors' binding differ by over 2 eV. The precursor's carbon has no sink in the model's main runs, so any that stays shuts the face, and limits the growth by assumption. A lack of deposition by the precursor alone, or a window's upper end, is therefore no sign that it's stable. In the other limit, if its carbon can also become graphite with no barrier, which may be too easy, the precursor alone first goes on depositing at 175 °C in rev-vdW-DF2. Only bare C atoms and chains become graphite, so any other fragments can jam the face, and delay that by over 100 K.", "rev-vdW-DF2": 323.0, "r²SCAN+rVV10": 323.0, "optB88-vdW": 323.0, "RPBE": 323.0}, {"member": "Ir(111)", "note": "None up to 923 K in RPBE. Perhaps lower in rev-vdW-DF2, r²SCAN+rVV10 and optB88-vdW. The precursor's carbon has no sink in the model's main runs, so any that stays shuts the face, and limits the growth by assumption. A lack of deposition by the precursor alone, or a window's upper end, is therefore no sign that it's stable. In the other limit, if its carbon can also become graphite with no barrier, which may be too easy, the precursor alone first goes on depositing at 150 °C in rev-vdW-DF2. Only bare C atoms and chains become graphite, so any other fragments can jam the face, and delay that by over 100 K.", "rev-vdW-DF2": 323.0, "r²SCAN+rVV10": 323.0, "optB88-vdW": 323.0}, {"member": "Ir(211)", "note": "Perhaps lower in rev-vdW-DF2, r²SCAN+rVV10, optB88-vdW and RPBE. In the model all sites are alike, and each fragment and top has the best place that was found, so on this face every site can act as the step's edge, and the terraces have no paths of their own. The precursor's carbon has no sink in the model's main runs, so any that stays shuts the face, and limits the growth by assumption. A lack of deposition by the precursor alone, or a window's upper end, is therefore no sign that it's stable. In the other limit, if its carbon can also become graphite with no barrier, which may be too easy, the precursor alone first goes on depositing at 200 °C in rev-vdW-DF2. Only bare C atoms and chains become graphite, so any other fragments can jam the face, and delay that by over 100 K.", "rev-vdW-DF2": 323.0, "r²SCAN+rVV10": 323.0, "optB88-vdW": 323.0, "RPBE": 323.0}], "agreement": {"margin": 25.0, "all methods but RPBE": {"on_each_member's_sign": {"agree": 3, "disagree": 0}, "on_each_pair's_order": {"agree": 0, "disagree": 0, "too_close_to_tell": 3}}, "all methods": {"on_each_member's_sign": {"agree": 3, "disagree": 0}, "on_each_pair's_order": {"agree": 0, "disagree": 0, "too_close_to_tell": 3}}, "r²SCAN+rVV10 against rev-vdW-DF2": {"on_each_member's_sign": {"agree": 3, "disagree": 0}, "on_each_pair's_order": {"agree": 0, "disagree": 0, "too_close_to_tell": 3}, "mean_difference": 0.0, "mean_absolute_difference_as_percent_of_the_mean_size": 0.0, "mean_absolute_difference_in_changes_between_members_as_percent_of_their_mean_size": null}, "optB88-vdW against rev-vdW-DF2": {"on_each_member's_sign": {"agree": 3, "disagree": 0}, "on_each_pair's_order": {"agree": 0, "disagree": 0, "too_close_to_tell": 3}, "mean_difference": 0.0, "mean_absolute_difference_as_percent_of_the_mean_size": 0.0, "mean_absolute_difference_in_changes_between_members_as_percent_of_their_mean_size": null}, "RPBE against rev-vdW-DF2": {"on_each_member's_sign": {"agree": 2, "disagree": 0}, "on_each_pair's_order": {"agree": 0, "disagree": 0, "too_close_to_tell": 1}, "mean_difference": 0.0, "mean_absolute_difference_as_percent_of_the_mean_size": 0.0, "mean_absolute_difference_in_changes_between_members_as_percent_of_their_mean_size": null}}}, {"quantity": "the lowest temperature at which the precursor by itself goes on depositing if its carbon can also become graphite with no barrier, in K", "methods_and_checks": ["Our own mean-field simulations of thermal ALD on one face of the film, every 25 °C from 50 to 650 °C, with rate constants from plane-wave DFT: rev-vdW-DF2's structures and vibrations, and each functional's single points. Doses are 10 Pa of the precursor for 2 s and 100 Pa of each co-reactant for 10 s. optB88-vdW is close kin to rev-vdW-DF2, and RPBE has no dispersion, which can give a molecule a false barrier to landing. The model has only the film's own surface and buries free carbon only where a quantity says so, so it can miss the decomposition that ends a real window. It assumes that by-products never return, so that an uphill cycle can run, that a dose of Si or B limits itself, and that just one layer of a compound film can react in a cycle, and mixes freely. It also assumes that H and a co-reactant's own species don't crowd the precursor's, though in DFT's layers they do. Many windows rest on that, so a note gives rev-vdW-DF2's value with shared crowding where it differs. Each cycle has its own list of steps, whose choice can change a carbon-bearing precursor's growth hundreds of times, and decide whether there is any. A full layer can jam, since a step's products need their whole size in it, which can give a false lack of growth. Growth can be very sensitive to those sizes: making one residue 7% smaller cut one cycle's a hundredfold, and giving fragments that differ only in H their own sizes, in place of one, moved some onsets by over 200 K, in several functionals alike. Growth counts as the film's where it's near its composition, the precursor doesn't go on depositing with its residues, and no one foreign solid stays favoured, with over one atom a nm² of its foreign elements on the face, through all the doses (in unlimited growth, the precursor's) of the last cycle, or of most of the last ones where they swing. One usually is after some dose, so a real film may be impure. Growth doesn't count as self-limited where a longer dose of the precursor, or of a co-reactant with Al or Zn, was found to raise the deposit steeply, to several layers. All four functionals put every checked deposition from a halide, a carbonyl or RuO4 too far uphill, by about half of its enthalpy's mean size, so a lack of growth, or etching, may be false even where they agree. This model missed our pass mark against published processes (70% of each outcome right, and temperatures within 50 K, better than guessing their median and 75% in order). So did an earlier version, whose cases guided its changes. It ran at its own doses, on flat faces, and is fitted to no case, but wasn't built blind to any. Growth counted, self-limited or not, at any temperature that the paper tried, unless one foreign solid stayed favoured. The figures are rev-vdW-DF2's. Its new cases are too few for a pass. Of 6 processes that grew the metal, it grew it in 3, but all of those are just old cases with one more dose. In 6 that grew an oxide or a nitride, it grew no metal, but nothing else either. For 7 precursors, its temperatures of decomposition were a mean 219 K from the published ones (42% of the absolute temperature; +162 K with its sign), or 120 K (23%; +40 K) if their carbon can become graphite, against 85 K for guessing their median. Many of the published ones are only upper bounds, and one is disputed. On the old cases, which are no test of the changes, it grew the metal in 19 of the 24 that did (RPBE in 4, and rev-vdW-DF2 in 2 if every adsorbate crowds every other), and wrongly in 3 of the 11 that didn't. It was off by 78 K (16%; +58 K) in 18 lowest reported temperatures of growth, against 47 K for guessing, and by 267 K (50%; +255 K) in 8 of decomposition, or 126 K (24%; +37 K) with graphite, against 86 K. Temperatures outside 50 to 650 °C count as those ends, and without graphite 9 of the 15 precursors didn't decompose below 650 °C. Most of the processes that grew the metal burn the ligands of Ru, Rh or Ir, and none confirms the model's growth from a chloride, or of a silicide or an aluminide. The model also missed our pass mark on published processes for Co, Cu, Ni, Pt, W and four nitrides, with no silicide or aluminide among them. They were listed beforehand, but the model was then changed after runs on closely related cycles, and a few weren't calculated. In rev-vdW-DF2 it grew the metal in 13 of 15 that did (7 if every adsorbate crowds every other, and 4 in RPBE), though two of those were only a Cu precursor's own decomposition. The count stayed at 13 until more of nitrogen's steps were added, which made it 14, but that came after these results had been seen, so the gain is no test. It grew the metal in just 2 of 12 more that had been set aside as poorer tests. It grew a conducting nitride in 2 of 10 that did, and only from 450 °C. Of 28 that gave an oxide, another nitride or nothing, it wrongly grew the conductor in 11 (4 with that crowding), and nothing in 14. With O₂ or O₃ as the only co-reactant, all 12 processes of Co, Cu, Ni and W really gave oxides, but it gave the metal in 7. It was off by a mean 122 K (23% of the absolute temperature; +89 K with its sign) in 11 lowest reported temperatures of growth, most of all on the nitrides, against 79 K for guessing their median. In 11 temperatures of decomposition, many only bounds and none on Cu or Ni, it was off by 264 K (51%; +264 K), or 135 K (26%; +84 K) with graphite, against 66 K. Those figures count as 650 °C the 2 that didn't grow below that, and the 7 that didn't decompose (1 with graphite)."], "members": [{"member": "Ir(100)", "note": "No temperature can be given in RPBE. With shared crowding, 473 K. Its outcome depends on steps whose tops weren't found. As the precursor lands, a ligand already lets go of much of its hold on the metal, so its binding includes that, and its first barriers aren't those of the whole molecule. Whether a search finds such a form is partly chance, and can make similar precursors' binding differ by over 2 eV. The precursor's carbon has no sink in the model's main runs, so any that stays shuts the face, and limits the growth by assumption. A lack of deposition by the precursor alone, or a window's upper end, is therefore no sign that it's stable. In the other limit, if its carbon can also become graphite with no barrier, which may be too easy, the precursor alone first goes on depositing at 175 °C in rev-vdW-DF2. Only bare C atoms and chains become graphite, so any other fragments can jam the face, and delay that by over 100 K.", "rev-vdW-DF2": 448.0, "r²SCAN+rVV10": 448.0, "optB88-vdW": 448.0}, {"member": "Ir(111)", "note": "No temperature can be given in RPBE. With shared crowding, 448 K. The precursor's carbon has no sink in the model's main runs, so any that stays shuts the face, and limits the growth by assumption. A lack of deposition by the precursor alone, or a window's upper end, is therefore no sign that it's stable. In the other limit, if its carbon can also become graphite with no barrier, which may be too easy, the precursor alone first goes on depositing at 150 °C in rev-vdW-DF2. Only bare C atoms and chains become graphite, so any other fragments can jam the face, and delay that by over 100 K.", "rev-vdW-DF2": 423.0, "r²SCAN+rVV10": 473.0, "optB88-vdW": 423.0}, {"member": "Ir(211)", "note": "In the model all sites are alike, and each fragment and top has the best place that was found, so on this face every site can act as the step's edge, and the terraces have no paths of their own. The precursor's carbon has no sink in the model's main runs, so any that stays shuts the face, and limits the growth by assumption. A lack of deposition by the precursor alone, or a window's upper end, is therefore no sign that it's stable. In the other limit, if its carbon can also become graphite with no barrier, which may be too easy, the precursor alone first goes on depositing at 200 °C in rev-vdW-DF2. Only bare C atoms and chains become graphite, so any other fragments can jam the face, and delay that by over 100 K.", "rev-vdW-DF2": 473.0, "r²SCAN+rVV10": 498.0, "optB88-vdW": 498.0, "RPBE": 573.0}], "agreement": {"margin": 25.0, "all methods but RPBE": {"on_each_member's_sign": {"agree": 3, "disagree": 0}, "on_each_pair's_order": {"agree": 0, "disagree": 0, "too_close_to_tell": 3}}, "all methods": {"on_each_member's_sign": {"agree": 3, "disagree": 0}, "on_each_pair's_order": {"agree": 0, "disagree": 0, "too_close_to_tell": 3}}, "r²SCAN+rVV10 against rev-vdW-DF2": {"on_each_member's_sign": {"agree": 3, "disagree": 0}, "on_each_pair's_order": {"agree": 0, "disagree": 0, "too_close_to_tell": 3}, "mean_difference": 25.0, "mean_absolute_difference_as_percent_of_the_mean_size": 5.6, "mean_absolute_difference_in_changes_between_members_as_percent_of_their_mean_size": 100.0}, "optB88-vdW against rev-vdW-DF2": {"on_each_member's_sign": {"agree": 3, "disagree": 0}, "on_each_pair's_order": {"agree": 1, "disagree": 0, "too_close_to_tell": 2}, "mean_difference": 8.33, "mean_absolute_difference_as_percent_of_the_mean_size": 1.9, "mean_absolute_difference_in_changes_between_members_as_percent_of_their_mean_size": 50.0}}}, {"quantity": "the width of the film's window of self-limited growth up to 400 °C, in K (25 for each temperature in it)", "methods_and_checks": ["Our own mean-field simulations of thermal ALD on one face of the film, every 25 °C from 50 to 650 °C, with rate constants from plane-wave DFT: rev-vdW-DF2's structures and vibrations, and each functional's single points. Doses are 10 Pa of the precursor for 2 s and 100 Pa of each co-reactant for 10 s. optB88-vdW is close kin to rev-vdW-DF2, and RPBE has no dispersion, which can give a molecule a false barrier to landing. The model has only the film's own surface and buries free carbon only where a quantity says so, so it can miss the decomposition that ends a real window. It assumes that by-products never return, so that an uphill cycle can run, that a dose of Si or B limits itself, and that just one layer of a compound film can react in a cycle, and mixes freely. It also assumes that H and a co-reactant's own species don't crowd the precursor's, though in DFT's layers they do. Many windows rest on that, so a note gives rev-vdW-DF2's value with shared crowding where it differs. Each cycle has its own list of steps, whose choice can change a carbon-bearing precursor's growth hundreds of times, and decide whether there is any. A full layer can jam, since a step's products need their whole size in it, which can give a false lack of growth. Growth can be very sensitive to those sizes: making one residue 7% smaller cut one cycle's a hundredfold, and giving fragments that differ only in H their own sizes, in place of one, moved some onsets by over 200 K, in several functionals alike. Growth counts as the film's where it's near its composition, the precursor doesn't go on depositing with its residues, and no one foreign solid stays favoured, with over one atom a nm² of its foreign elements on the face, through all the doses (in unlimited growth, the precursor's) of the last cycle, or of most of the last ones where they swing. One usually is after some dose, so a real film may be impure. Growth doesn't count as self-limited where a longer dose of the precursor, or of a co-reactant with Al or Zn, was found to raise the deposit steeply, to several layers. All four functionals put every checked deposition from a halide, a carbonyl or RuO4 too far uphill, by about half of its enthalpy's mean size, so a lack of growth, or etching, may be false even where they agree. This model missed our pass mark against published processes (70% of each outcome right, and temperatures within 50 K, better than guessing their median and 75% in order). So did an earlier version, whose cases guided its changes. It ran at its own doses, on flat faces, and is fitted to no case, but wasn't built blind to any. Growth counted, self-limited or not, at any temperature that the paper tried, unless one foreign solid stayed favoured. The figures are rev-vdW-DF2's. Its new cases are too few for a pass. Of 6 processes that grew the metal, it grew it in 3, but all of those are just old cases with one more dose. In 6 that grew an oxide or a nitride, it grew no metal, but nothing else either. For 7 precursors, its temperatures of decomposition were a mean 219 K from the published ones (42% of the absolute temperature; +162 K with its sign), or 120 K (23%; +40 K) if their carbon can become graphite, against 85 K for guessing their median. Many of the published ones are only upper bounds, and one is disputed. On the old cases, which are no test of the changes, it grew the metal in 19 of the 24 that did (RPBE in 4, and rev-vdW-DF2 in 2 if every adsorbate crowds every other), and wrongly in 3 of the 11 that didn't. It was off by 78 K (16%; +58 K) in 18 lowest reported temperatures of growth, against 47 K for guessing, and by 267 K (50%; +255 K) in 8 of decomposition, or 126 K (24%; +37 K) with graphite, against 86 K. Temperatures outside 50 to 650 °C count as those ends, and without graphite 9 of the 15 precursors didn't decompose below 650 °C. Most of the processes that grew the metal burn the ligands of Ru, Rh or Ir, and none confirms the model's growth from a chloride, or of a silicide or an aluminide. The model also missed our pass mark on published processes for Co, Cu, Ni, Pt, W and four nitrides, with no silicide or aluminide among them. They were listed beforehand, but the model was then changed after runs on closely related cycles, and a few weren't calculated. In rev-vdW-DF2 it grew the metal in 13 of 15 that did (7 if every adsorbate crowds every other, and 4 in RPBE), though two of those were only a Cu precursor's own decomposition. The count stayed at 13 until more of nitrogen's steps were added, which made it 14, but that came after these results had been seen, so the gain is no test. It grew the metal in just 2 of 12 more that had been set aside as poorer tests. It grew a conducting nitride in 2 of 10 that did, and only from 450 °C. Of 28 that gave an oxide, another nitride or nothing, it wrongly grew the conductor in 11 (4 with that crowding), and nothing in 14. With O₂ or O₃ as the only co-reactant, all 12 processes of Co, Cu, Ni and W really gave oxides, but it gave the metal in 7. It was off by a mean 122 K (23% of the absolute temperature; +89 K with its sign) in 11 lowest reported temperatures of growth, most of all on the nitrides, against 79 K for guessing their median. In 11 temperatures of decomposition, many only bounds and none on Cu or Ni, it was off by 264 K (51%; +264 K), or 135 K (26%; +84 K) with graphite, against 66 K. Those figures count as 650 °C the 2 that didn't grow below that, and the 7 that didn't decompose (1 with graphite)."], "members": [{"member": "Ir(100)", "note": "With shared crowding, 100 K. The precursor's own deposition leaves 0 K of rev-vdW-DF2's window if its carbon can also become graphite with no barrier. At 300 °C rev-vdW-DF2 favours solid C after Ir(C2H4)2(acac), by 1.10 eV an atom. The model keeps such atoms on top, for another dose to remove, so a real film may be less pure, or that solid. Its outcome depends on steps whose tops weren't found. As the precursor lands, a ligand already lets go of much of its hold on the metal, so its binding includes that, and its first barriers aren't those of the whole molecule. Whether a search finds such a form is partly chance, and can make similar precursors' binding differ by over 2 eV. The precursor's carbon has no sink in the model's main runs, so any that stays shuts the face, and limits the growth by assumption. A lack of deposition by the precursor alone, or a window's upper end, is therefore no sign that it's stable. In the other limit, if its carbon can also become graphite with no barrier, which may be too easy, the precursor alone first goes on depositing at 175 °C in rev-vdW-DF2. Only bare C atoms and chains become graphite, so any other fragments can jam the face, and delay that by over 100 K.", "rev-vdW-DF2": 250.0, "r²SCAN+rVV10": 225.0, "optB88-vdW": 225.0, "RPBE": 0.0}, {"member": "Ir(111)", "note": "The precursor's carbon has no sink in the model's main runs, so any that stays shuts the face, and limits the growth by assumption. A lack of deposition by the precursor alone, or a window's upper end, is therefore no sign that it's stable. In the other limit, if its carbon can also become graphite with no barrier, which may be too easy, the precursor alone first goes on depositing at 150 °C in rev-vdW-DF2. Only bare C atoms and chains become graphite, so any other fragments can jam the face, and delay that by over 100 K.", "rev-vdW-DF2": 0.0, "r²SCAN+rVV10": 250.0, "optB88-vdW": 0.0, "RPBE": 0.0}, {"member": "Ir(211)", "note": "With shared crowding, 200 K. The precursor's own deposition leaves 0 K of rev-vdW-DF2's window if its carbon can also become graphite with no barrier. At 300 °C rev-vdW-DF2 favours solid C after Ir(C2H4)2(acac), by 1.07 eV an atom. The model keeps such atoms on top, for another dose to remove, so a real film may be less pure, or that solid. In the model all sites are alike, and each fragment and top has the best place that was found, so on this face every site can act as the step's edge, and the terraces have no paths of their own. The precursor's carbon has no sink in the model's main runs, so any that stays shuts the face, and limits the growth by assumption. A lack of deposition by the precursor alone, or a window's upper end, is therefore no sign that it's stable. In the other limit, if its carbon can also become graphite with no barrier, which may be too easy, the precursor alone first goes on depositing at 200 °C in rev-vdW-DF2. Only bare C atoms and chains become graphite, so any other fragments can jam the face, and delay that by over 100 K.", "rev-vdW-DF2": 225.0, "r²SCAN+rVV10": 225.0, "optB88-vdW": 225.0, "RPBE": 150.0}], "agreement": {"margin": 25.0, "all methods but RPBE": {"on_each_member's_sign": {"agree": 2, "disagree": 0, "too_close_to_tell": 1}, "on_each_pair's_order": {"agree": 0, "disagree": 0, "too_close_to_tell": 3}}, "all methods": {"on_each_member's_sign": {"agree": 1, "disagree": 0, "too_close_to_tell": 2}, "on_each_pair's_order": {"agree": 0, "disagree": 0, "too_close_to_tell": 3}}, "r²SCAN+rVV10 against rev-vdW-DF2": {"on_each_member's_sign": {"agree": 2, "disagree": 0, "too_close_to_tell": 1}, "on_each_pair's_order": {"agree": 0, "disagree": 0, "too_close_to_tell": 3}, "mean_difference": 75.0, "mean_absolute_difference_as_percent_of_the_mean_size": 57.9, "mean_absolute_difference_in_changes_between_members_as_percent_of_their_mean_size": 110.0}, "optB88-vdW against rev-vdW-DF2": {"on_each_member's_sign": {"agree": 2, "disagree": 0, "too_close_to_tell": 1}, "on_each_pair's_order": {"agree": 2, "disagree": 0, "too_close_to_tell": 1}, "mean_difference": -8.33, "mean_absolute_difference_as_percent_of_the_mean_size": 5.3, "mean_absolute_difference_in_changes_between_members_as_percent_of_their_mean_size": 10.0}, "RPBE against rev-vdW-DF2": {"on_each_member's_sign": {"agree": 1, "disagree": 0, "too_close_to_tell": 2}, "on_each_pair's_order": {"agree": 1, "disagree": 0, "too_close_to_tell": 2}, "mean_difference": -108.0, "mean_absolute_difference_as_percent_of_the_mean_size": 68.4, "mean_absolute_difference_in_changes_between_members_as_percent_of_their_mean_size": 100.0}}}]}